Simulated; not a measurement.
{"series": "Paramagnetic pairs with a vacancy of O in α-Al₂O₃, at the charge 0", "what_changes": "its partner (a small v is a vacancy)", "about": "These values are gathered from the members' own records, and the series may have further members that aren't given here. A pair of members is compared in the methods that have both. The methods disagree on it if two put it in opposite orders, each by more than any stated margin, and it's otherwise too close to tell if one is within that margin. Signs are counted likewise. A percentage is null where the mean size is within the margin. Agreement between methods doesn't show that they're right.", "quantities": [{"quantity": "the principal hyperfine coupling of ²⁷Al, for the shell and along the axis where it's largest in HSE06, in MHz", "methods_and_checks": ["These are calculated by DFT in VASP, in HSE06, a dielectric-dependent PBE0, r²SCAN and PBEsol, all at HSE06's static structure, with no spin–orbit coupling. Even in the hybrids, a small isotropic part can be off by tens of per cent or more for that reason, as each record's tests on radicals show. Each cell has one k-point. For the same spin density a coupling goes as 1/S. Against measured couplings, HSE06's median error in size was 7% for nuclei other than transition-metal guests' own, which passed our check, and 39% for those, which missed it: d³ and d⁵ ions were too small, and the d⁷ and d⁸ ions of Co, Ni and Cu too large."], "members": [{"member": "C_Al, S = 1/2", "note": "never the lowest charge", "HSE06": 90.6, "DD-PBE0": 87.9, "r²SCAN": 85.8, "PBEsol": 103.0}, {"member": "Ca_Al, S = 1/2", "HSE06": 279.0, "DD-PBE0": 278.0, "r²SCAN": 286.0, "PBEsol": 286.0}, {"member": "Cl_O, S = 1/2", "HSE06": 584.0, "DD-PBE0": 588.0, "r²SCAN": 578.0, "PBEsol": 563.0}, {"member": "F_O, S = 1/2", "HSE06": 761.0, "DD-PBE0": 764.0, "r²SCAN": 748.0, "PBEsol": 748.0}, {"member": "Ge_Al, S = 1/2", "HSE06": 351.0, "DD-PBE0": 351.0, "r²SCAN": 360.0, "PBEsol": 340.0}, {"member": "H_i, S = 1/2", "note": "never the lowest charge", "HSE06": 881.0, "DD-PBE0": 883.0, "r²SCAN": 877.0, "PBEsol": 864.0}, {"member": "Hf_Al, S = 1/2", "HSE06": 223.0, "DD-PBE0": 219.0, "r²SCAN": 240.0, "PBEsol": 233.0}, {"member": "Mg_Al, S = 1/2", "HSE06": 230.0, "DD-PBE0": 227.0, "r²SCAN": 235.0, "PBEsol": 238.0}, {"member": "N_O, S = 1/2", "HSE06": 243.0, "DD-PBE0": 240.0, "r²SCAN": 250.0, "PBEsol": 254.0}, {"member": "Si_Al, S = 1/2", "note": "never the lowest charge", "HSE06": 528.0, "DD-PBE0": 535.0, "r²SCAN": 527.0, "PBEsol": 499.0}, {"member": "Zn_Al, S = 1/2", "HSE06": 160.0, "DD-PBE0": 158.0, "r²SCAN": 163.0, "PBEsol": 167.0}], "agreement": {"margin": 1.0, "all methods": {"on_each_member's_sign": {"agree": 11, "disagree": 0}, "on_each_pair's_order": {"agree": 54, "disagree": 1}}, "DD-PBE0 against HSE06": {"on_each_member's_sign": {"agree": 11, "disagree": 0}, "on_each_pair's_order": {"agree": 55, "disagree": 0}, "mean_difference": 0.0273, "mean_absolute_difference_as_percent_of_the_mean_size": 0.7, "mean_absolute_difference_in_changes_between_members_as_percent_of_their_mean_size": 1.4}, "r²SCAN against HSE06": {"on_each_member's_sign": {"agree": 11, "disagree": 0}, "on_each_pair's_order": {"agree": 54, "disagree": 1}, "mean_difference": 1.75, "mean_absolute_difference_as_percent_of_the_mean_size": 1.8, "mean_absolute_difference_in_changes_between_members_as_percent_of_their_mean_size": 3.4}, "PBEsol against HSE06": {"on_each_member's_sign": {"agree": 11, "disagree": 0}, "on_each_pair's_order": {"agree": 55, "disagree": 0}, "mean_difference": -3.24, "mean_absolute_difference_as_percent_of_the_mean_size": 3.4, "mean_absolute_difference_in_changes_between_members_as_percent_of_their_mean_size": 5.8}}}, {"quantity": "the principal hyperfine coupling of ¹⁷O, for the shell and along the axis where it's largest in HSE06, in MHz", "methods_and_checks": ["These are calculated by DFT in VASP, in HSE06, a dielectric-dependent PBE0, r²SCAN and PBEsol, all at HSE06's static structure, with no spin–orbit coupling. Even in the hybrids, a small isotropic part can be off by tens of per cent or more for that reason, as each record's tests on radicals show. Each cell has one k-point. For the same spin density a coupling goes as 1/S. Against measured couplings, HSE06's median error in size was 7% for nuclei other than transition-metal guests' own, which passed our check, and 39% for those, which missed it: d³ and d⁵ ions were too small, and the d⁷ and d⁸ ions of Co, Ni and Cu too large."], "members": [{"member": "C_Al, S = 1/2", "note": "never the lowest charge", "HSE06": -29.2, "DD-PBE0": -29.7, "r²SCAN": -32.3, "PBEsol": -27.0}, {"member": "Ca_Al, S = 1/2", "HSE06": -62.3, "DD-PBE0": -63.2, "r²SCAN": -65.7, "PBEsol": -59.1}, {"member": "Cl_O, S = 1/2", "HSE06": -88.1, "DD-PBE0": -89.0, "r²SCAN": -92.6, "PBEsol": -84.5}, {"member": "F_O, S = 1/2", "HSE06": -51.3, "DD-PBE0": -51.6, "r²SCAN": -51.9, "PBEsol": -52.2}, {"member": "Ge_Al, S = 1/2", "HSE06": -116.0, "DD-PBE0": -120.0, "r²SCAN": -116.0, "PBEsol": -104.0}, {"member": "H_i, S = 1/2", "note": "never the lowest charge", "HSE06": -152.0, "DD-PBE0": -153.0, "r²SCAN": -157.0, "PBEsol": -150.0}, {"member": "Hf_Al, S = 1/2", "HSE06": -39.6, "DD-PBE0": -39.8, "r²SCAN": -43.4, "PBEsol": -39.9}, {"member": "Mg_Al, S = 1/2", "HSE06": -47.7, "DD-PBE0": -48.3, "r²SCAN": -50.7, "PBEsol": -45.3}, {"member": "N_O, S = 1/2", "HSE06": -37.9, "DD-PBE0": -38.2, "r²SCAN": -40.4, "PBEsol": -36.8}, {"member": "Si_Al, S = 1/2", "note": "never the lowest charge", "HSE06": -101.0, "DD-PBE0": -103.0, "r²SCAN": -106.0, "PBEsol": -93.5}, {"member": "Zn_Al, S = 1/2", "HSE06": -36.1, "DD-PBE0": -36.5, "r²SCAN": -38.4, "PBEsol": -33.9}], "agreement": {"margin": 1.0, "all methods": {"on_each_member's_sign": {"agree": 11, "disagree": 0}, "on_each_pair's_order": {"agree": 55, "disagree": 0}}, "DD-PBE0 against HSE06": {"on_each_member's_sign": {"agree": 11, "disagree": 0}, "on_each_pair's_order": {"agree": 55, "disagree": 0}, "mean_difference": -1.01, "mean_absolute_difference_as_percent_of_the_mean_size": 1.5, "mean_absolute_difference_in_changes_between_members_as_percent_of_their_mean_size": 2.4}, "r²SCAN against HSE06": {"on_each_member's_sign": {"agree": 11, "disagree": 0}, "on_each_pair's_order": {"agree": 55, "disagree": 0}, "mean_difference": -3.02, "mean_absolute_difference_as_percent_of_the_mean_size": 4.4, "mean_absolute_difference_in_changes_between_members_as_percent_of_their_mean_size": 4.2}, "PBEsol against HSE06": {"on_each_member's_sign": {"agree": 11, "disagree": 0}, "on_each_pair's_order": {"agree": 55, "disagree": 0}, "mean_difference": 3.18, "mean_absolute_difference_as_percent_of_the_mean_size": 4.9, "mean_absolute_difference_in_changes_between_members_as_percent_of_their_mean_size": 8.6}}}]}